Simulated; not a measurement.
{"formula": "SrAl2Te4", "space_group": "P4/nbm", "property": "dielectric response", "method": {"name": "r²SCAN perturbation theory for the field, and r²SCAN+rVV10 finite displacements for the vibrations, at 0 K", "program": "dft", "known_error": "In our tests against measurements, in r²SCAN, electronic permittivities of main-group and closed-shell compounds were typically 4% too high (65 crystals), and static ones under 20 were 4% off (85, mostly measured at room temperature)."}, "notes": ["The indices and the reflectance, at normal incidence, hold well below the gap and above the vibrations, and the polarisability is by Clausius and Mossotti's relation. A single permittivity is a mean over directions, and the single index and the reflectance follow from the mean electronic permittivity. The principal indices are listed lowest first, and the birefringence is their spread.", "Tensors have x along a and y in the plane of a and b, and a Born tensor is that of the atom at its site's listed position, with a row for each direction of the field. An element's sites are numbered in the structure's order.", "The listed frequencies are harmonic, at Γ and transverse, with each degenerate set given once. Stability away from Γ wasn't calculated.", "The values leave out spin–orbit coupling.", "The remaining notes are on the crystal's structure and ground state.", "The gap in r²SCAN+rVV10 is typically 20 to 30% too narrow, by our tests.", "With spin–orbit coupling a gap in r²SCAN+rVV10 is usually too narrow, so it needn't be nearer the real one than the gap without."], "values": {"static_permittivity": 10.2, "electronic_permittivity": 6.54, "ionic_permittivity": 3.61, "refractive_index": 2.56, "principal_refractive_indices": [2.466, 2.466, 2.731], "birefringence": 0.265, "reflectance_below_the_gap": 0.192, "electronic_polarisability_Å3_per_formula_unit": 35.7, "static_permittivity_tensor": [[9.53, 0, 0], [0, 9.53, 0], [0, 0, 11.4]], "electronic_permittivity_tensor": [[6.08, 0, 0], [0, 6.08, 0], [0, 0, 7.46]], "born_charges_e": [{"site": "Sr", "mean": 2.55, "tensor": [[2.93, 0, 0], [0, 2.93, 0], [0, 0, 1.8]]}, {"site": "Al1", "mean": 2.24, "tensor": [[1.99, 0, 0], [0, 1.99, 0], [0, 0, 2.75]]}, {"site": "Al2", "mean": 2.65, "tensor": [[2.04, 0, 0], [0, 2.04, 0], [0, 0, 3.88]]}, {"site": "Te", "mean": -1.86, "tensor": [[-1.74, 0.21, -0.21], [0.21, -1.74, 0.21], [-0.18, 0.18, -2.11]]}], "infrared_active_frequencies_cm-1": [75, 76, 78, 110, 116, 263, 288, 311, 370], "permittivity_that_each_adds": [0.0, 0.46, 0.41, 1.35, 0.02, 0.02, 0.83, 0.52, 0.0], "other_optical_frequencies_cm-1": [43, 56, 60, 67, 77, 82, 84, 86, 89, 105, 116, 123, 134, 149, 149, 263, 288, 334, 352], "highest_polar_longitudinal_frequency_cm-1": 370}, "structure": {"origin_choice": 2, "cell": {"a": 8.291, "c": 6.71}, "sites": [["Sr", "2a", 0.25, 0.25, 0], ["Al", "2c", 0.75, 0.25, 0], ["Al", "2d", 0.75, 0.25, 0.5], ["Te", "8m", 0.077, 0.923, 0.2495]], "relaxed_in": "r²SCAN+rVV10", "starting_structure": "a guess, made by putting other elements into another crystal's structure, and relaxing or resizing it with learned potentials"}, "ground_state": {"method": "r²SCAN+rVV10", "program": "dft", "energy_above_hull_meV_per_atom": 0, "magnetic_order": "none"}, "notes_on_the_results": {"notes": ["Of the 3.61 that the ions add to the mean permittivity, 1.35 comes from the vibration at 110 cm⁻¹ (kinetic energy 55% Sr and 45% Te), 0.83 from that at 288 cm⁻¹ (90% Al) and 0.52 from that at 311 cm⁻¹ (86% Al and 14% Te). The lowest vibration that adds 0.1 or more is at 76 cm⁻¹ (75% Sr and 22% Te), and adds 0.46. The polar vibrations' mean frequency, weighted by what each adds and taken over inverse squares, is 115 cm⁻¹.", "The lowest optical vibration's kinetic energy is 51% Sr and 49% Te, and the highest one's 93% Al.", "The structure's symmetry forbids piezoelectricity."]}, "run_times": {"this_property": ["r²SCAN+rVV10 finite-difference Γ-point phonons with their ground state (14 atoms, 36 k-points): 60 s on 16 vCPUs (AMD EPYC).", "r²SCAN DFPT permittivity and Born charges with their ground state (14 atoms, 36 k-points, further k-points of its own for the field's response): 38 s on 16 vCPUs (AMD EPYC).", "Together these used 26 vCPU-minutes."]}}